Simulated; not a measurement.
{"formula": "Mn5FeRh6", "space_group": "Immm", "property": "Bader charges", "method": {"name": "r²SCAN, with Bader's analysis of the density", "program": "our DFT code", "known_error": "In our tests on over 100 crystals, our DFT code's and VASP's mean charges of an element differed by 0.01 e in the median, and by about 0.3 e at most, in perchlorates, where our DFT code's match a calculation with all the electrons."}, "notes": ["A Bader charge is not an oxidation state: in a salt it's usually smaller, and in an alloy it also counts how the atoms share the space.", "Our own script averages the atoms' charges, and gives any maximum of the density on a bond between two like atoms of a non-metal or metalloid to those atoms.", "Electrons between the atoms, as in an electride, count as an atom's unless the density has a maximum there.", "The remaining notes are on the crystal's structure and ground state.", "r²SCAN can give a metal moments that are too large, or that the real one lacks, and can choose the wrong order.", "r²SCAN's large moments on Mn made several metals' volumes over 5% too large in our tests."], "caution": "The crystal's structure or ground state is in some doubt; see the notes after the results.", "values": {"mean_charges_e": {"Mn": 0.82, "Fe": 0.7, "Rh": -0.8}, "mean_basin_volumes_Å3": {"Mn": 10.4, "Fe": 10.5, "Rh": 17.4}}, "structure": {"cell": {"a": 4.238, "b": 6.182, "c": 12.748}, "sites": [["Mn", "2a", 0, 0, 0], ["Mn", "4i", 0, 0, 0.3311], ["Mn", "4j", 0.5, 0, 0.1651], ["Fe", "2d", 0.5, 0, 0.5], ["Rh", "4h", 0, 0.2433, 0.5], ["Rh", "8l", 0, 0.2534, 0.1659]], "relaxed_in": "r²SCAN", "starting_structure": "a guess, made by putting other elements into another crystal's structure, and relaxing or resizing it with learned potentials"}, "ground_state": {"method": "r²SCAN", "program": "our DFT code", "energy_above_hull_meV_per_atom": 0, "magnetic_order": "antiferromagnetic"}, "notes_on_the_results": {"notes": ["The remaining notes are on the crystal's structure and ground state.", "Against the structure on which the magnetic orders were first compared, the lowest one's relaxation strains the crystal by up to 2.3%.", "The ground state leaves out spin–orbit coupling, which is strong on Rh, and can change or remove the moments, and with them the order and any gap."]}, "run_times": {"this_property": ["Our DFT code, r²SCAN single point with Bader charges (24 atoms, 270 k-points, spin-polarised): 2.1 min on 16 vCPUs (Intel Xeon)."]}}